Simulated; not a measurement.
{"property": "energy of slip along a plane", "host": "FeAl", "host_structure": "B2", "slip": "slip by [0 0 1] on (1 1 0)", "series": ["The slip by [0 0 1] on (1 1 0) in B2 crystals", "Slip in B2 FeAl"], "definition": "It's the generalised stacking-fault energy: the excess over the perfect crystal, for each unit of area, as the crystal above a plane slips on that below. Its highest value is the unstable fault energy, and isn't a dislocation's Peierls barrier. On the straight path the atoms and the cell relax only along the normal. Its second half mirrors its first. On the free path they also relax sideways, at right angles to the vector. No atom relaxes along the vector, and the plane keeps its smallest cell, so a lower route may exist.", "method": "r²SCAN, with plane waves and PAW, in a leaning periodic cell of 22 atoms with no vacuum, and one slip plane in its 22 Å. The learned potential PET-MAD mapped 121 shifts, up to 1.0 Å to either side of the straight path. Its lowest route gave the free path's starts. The plane waves faded out smoothly about a cutoff of 510 eV, with Gaussian smearing of 0.2 eV, and energies are taken to zero width. It was relaxed on 12×8×2 (generalised) k-points, and its energy is on 20×14×2 (generalised). r²SCAN gives the perfect crystal a moment of up to 0.81 μB an atom, though it isn't a magnet, so every run was without spin. PBEsol, RPBE and LDA repeated the highest points as single points on r²SCAN's structures, at 390, 390 and 390 eV. The structures were scaled by 0.999 for PBEsol, 1.017 for RPBE and 0.989 for LDA, which brings the pure host to that functional's own volume. There is no spin–orbit coupling, and no vibration or temperature. Neighbours are listed out to 3.00 Å, or to 1.22 times the nearest one's distance if that is more.", "known_errors": "The energy of slip hasn't been checked against measurements. Cells half as long again moved six curves' tops by 0.3% on average. A search on a wider grid, with about four times the points, found no lower unbroken path for any of 20 curves drawn at random.", "doubts": ["Some of these results are doubtful; see the notes after them."], "geometry_r2SCAN": {"vector_in_the_printed_cells_ang": [-2.844, 0.0, 0.0], "its_length_ang": 2.844, "gap_between_the_atomic_planes_ang": 2.011}, "straight_path": {"highest_energy_mJ_per_m2": {"r2SCAN": 1496, "PBEsol": 1582, "RPBE": 1369, "LDA": 1638}, "agreement": "The methods agree on the sign. They span 269, or 18% of their mean size.", "its_share_of_the_vector": 0.5, "steepest_slope_r2SCAN_GPa": 21.61, "curve_r2SCAN": {"share_of_the_vector": [0.1, 0.2, 0.3, 0.4, 0.5], "energy_mJ_per_m2": [305, 894, 1293, 1455, 1496], "restoring_stress_GPa": [18.75, 19.18, 9.52, 3.36, 0.0], "expansion_along_the_normal_ang": [0.05, 0.15, 0.25, 0.31, 0.33], "shortest_distance_across_the_plane_ang": ["Al–Fe 2.36", "Al–Fe 2.34", "Fe–Al 2.35", "Fe–Al 2.35", "Al–Fe 2.35"]}, "at_the_highest_point_r2SCAN": {"on_the_coarser_mesh_mJ_per_m2": 1496, "nearest_inequivalent_atoms": [{"element": "Fe", "height_ang": -3.08, "neighbours_ang": "2 Al at 2.379, 2 Al at 2.447, 4 Al at 2.464, 2 Fe at 2.803, 2 Fe at 2.844, 2 Fe at 2.966", "bader_charge_e": -2.35}, {"element": "Al", "height_ang": -3.02, "neighbours_ang": "4 Fe at 2.464, 2 Fe at 2.470, 2 Fe at 2.548, 2 Al at 2.726, 2 Al at 2.844, 2 Al at 2.877", "bader_charge_e": 2.04}, {"element": "Al", "height_ang": -1.18, "neighbours_ang": "1 Fe at 2.350, 2 Fe at 2.379, 4 Fe at 2.478, 2 Al at 2.726, 2 Al at 2.844", "bader_charge_e": 1.79}, {"element": "Fe", "height_ang": -0.9, "neighbours_ang": "1 Al at 2.350, 4 Al at 2.478, 2 Al at 2.548, 2 Fe at 2.844, 2 Fe at 2.966", "bader_charge_e": -1.5}, {"element": "Fe", "height_ang": 1.18, "neighbours_ang": "1 Al at 2.350, 4 Al at 2.478, 2 Al at 2.548, 2 Fe at 2.844, 2 Fe at 2.966", "bader_charge_e": -1.5}, {"element": "Al", "height_ang": 1.45, "neighbours_ang": "1 Fe at 2.350, 2 Fe at 2.379, 4 Fe at 2.478, 2 Al at 2.726, 2 Al at 2.844", "bader_charge_e": 1.79}], "cell_ang": [[2.844, 0.0, 0.0], [0.0, 4.022, 0.0], [-1.422, -2.011, 22.452]], "atoms_ang": ["Fe 0.000 2.011 0.968", "Al 1.422 0.000 0.957", "Fe 0.000 0.000 2.961", "Al 1.422 2.011 2.985", "Fe 0.000 2.011 5.006", "Al 1.422 0.000 4.968", "Fe 0.000 0.000 6.959", "Al 1.422 2.011 7.025", "Fe 0.000 2.011 9.139", "Al 1.422 0.000 8.866", "Fe 1.422 0.000 11.216", "Al 0.000 2.011 11.490", "Fe 1.422 2.011 13.397", "Al 0.000 0.000 13.330", "Fe 1.422 0.000 15.350", "Al 0.000 2.011 15.388", "Fe 1.422 2.011 17.394", "Al 0.000 0.000 17.370", "Fe 1.422 0.000 19.388", "Al 0.000 2.011 19.399", "Fe 1.422 2.011 21.404", "Al 0.000 0.000 21.404"]}}, "free_path": {"highest_energy_mJ_per_m2": {"r2SCAN": 780, "PBEsol": 837, "RPBE": 743, "LDA": 882}, "agreement": "The methods agree on the sign. They span 139, or 17% of their mean size.", "its_share_of_the_vector": 0.76, "curve_r2SCAN": {"share_of_the_vector": [0.1, 0.2, 0.3, 0.4, 0.5, 0.6, 0.7, 0.76, 0.8, 0.9], "energy_mJ_per_m2": [306, 746, 690, 316, 107, 316, 690, 780, 746, 306], "restoring_stress_GPa": [18.77, 6.66, -9.57, -13.46, 0.0, 13.46, 9.57, 0.0, -6.66, -18.77], "expansion_along_the_normal_ang": [0.05, 0.14, 0.18, 0.15, 0.12, 0.15, 0.18, 0.17, 0.14, 0.05], "move_to_the_side_ang": [0.0, 0.81, 1.32, 1.8, 2.01, 1.8, 1.32, 1.04, 0.81, 0.0], "shortest_distance_across_the_plane_ang": ["Al–Fe 2.36", "Fe–Fe 2.26", "Fe–Fe 2.18", "Fe–Fe 2.22", "Fe–Fe 2.36", "Fe–Fe 2.22", "Fe–Fe 2.18", "Fe–Fe 2.21", "Fe–Fe 2.26", "Al–Fe 2.36"]}, "at_the_highest_point_r2SCAN": {"on_the_coarser_mesh_mJ_per_m2": 781, "nearest_inequivalent_atoms": [{"element": "Fe", "height_ang": -3.0, "neighbours_ang": "2 Al at 2.395, 2 Al at 2.454, 4 Al at 2.463, 1 Fe at 2.816, 1 Fe at 2.827, 2 Fe at 2.844, 1 Fe at 2.938, 1 Fe at 2.984", "bader_charge_e": -2.32}, {"element": "Al", "height_ang": -2.96, "neighbours_ang": "6 Fe at 2.464, 2 Fe at 2.567, 1 Al at 2.748, 1 Al at 2.774, 2 Al at 2.844, 1 Al at 2.858, 1 Al at 2.866", "bader_charge_e": 2.0}, {"element": "Al", "height_ang": -1.07, "neighbours_ang": "2 Fe at 2.395, 2 Fe at 2.461, 2 Fe at 2.489, 1 Fe at 2.518, 1 Al at 2.652, 1 Al at 2.748, 1 Al at 2.774, 2 Al at 2.844", "bader_charge_e": 1.9}, {"element": "Fe", "height_ang": -0.83, "neighbours_ang": "1 Fe at 2.205, 2 Al at 2.461, 2 Al at 2.489, 1 Al at 2.518, 2 Al at 2.567, 2 Fe at 2.844, 1 Fe at 2.938, 1 Fe at 2.984", "bader_charge_e": -1.6}, {"element": "Fe", "height_ang": 1.07, "neighbours_ang": "1 Fe at 2.205, 2 Al at 2.461, 2 Al at 2.489, 1 Al at 2.518, 2 Al at 2.567, 2 Fe at 2.844, 1 Fe at 2.938, 1 Fe at 2.984", "bader_charge_e": -1.6}, {"element": "Al", "height_ang": 1.32, "neighbours_ang": "2 Fe at 2.395, 2 Fe at 2.461, 2 Fe at 2.489, 1 Fe at 2.518, 1 Al at 2.652, 1 Al at 2.748, 1 Al at 2.774, 2 Al at 2.844", "bader_charge_e": 1.9}], "cell_ang": [[2.844, 0.0, 0.0], [0.0, 4.022, 0.0], [0.682, 0.972, 22.288]], "atoms_ang": ["Fe 2.844 2.025 0.930", "Al 1.422 4.035 0.922", "Fe 2.844 4.032 2.929", "Al 1.422 2.022 2.945", "Fe 2.844 2.020 4.959", "Al 1.422 4.031 4.938", "Fe 2.844 4.038 6.938", "Al 1.422 2.026 6.974", "Fe 2.844 2.061 9.111", "Al 1.422 4.055 8.865", "Fe 0.682 2.957 11.007", "Al 2.104 0.964 11.253", "Fe 0.682 0.980 13.180", "Al 2.104 2.992 13.144", "Fe 0.682 2.999 15.159", "Al 2.104 0.987 15.180", "Fe 0.682 0.987 17.190", "Al 2.104 2.997 17.173", "Fe 0.682 2.993 19.189", "Al 2.104 0.983 19.196", "Fe 0.682 0.984 21.203", "Al 2.104 2.995 21.203"]}}, "perfect_crystal_r2SCAN": {"space_group": "Pm-3m (221)", "unstrained_cell_to_which_the_indices_refer": {"a_ang": 2.844, "b_ang": 2.844, "c_ang": 2.844, "alpha": 90.0, "beta": 90.0, "gamma": 90.0}, "bulk_modulus_at_fixed_shape_and_sites_GPa": 196, "atoms": [{"element": "Fe", "neighbours_ang": "8 Al at 2.463, 6 Fe at 2.844", "bader_charge_e": -2.01}, {"element": "Al", "neighbours_ang": "8 Fe at 2.463, 6 Al at 2.844", "bader_charge_e": 2.01}]}, "notes_on_the_results": {"doubts": ["The free path has a cusp or a jump between two of its points, so its true top may lie between them."]}, "run_times": ["r²SCAN relaxation of the perfect crystal, in the DFT code (2 atoms): 19 s on 8 vCPUs (AMD EPYC).", "a search of paths of slip on the learned potential PET-MAD (12 atoms): 18 s on 16 vCPUs (AMD EPYC).", "r²SCAN single points of the perfect crystal, in the DFT code (22 atoms): 67 s on 8 vCPUs (AMD EPYC).", "r²SCAN relaxations and single points along a slip, in the DFT code, 4 runs (22 atoms): 94 to 1,558 s each on 16 vCPUs (AMD EPYC).", "PBEsol search for the perfect crystal's volume, in the DFT code (2 atoms): 4 s on 8 vCPUs (AMD EPYC).", "PBEsol single points on r²SCAN's structures, in the DFT code (22 atoms): 24 s on 16 vCPUs (AMD EPYC).", "RPBE search for the perfect crystal's volume, in the DFT code (2 atoms): 6 s on 8 vCPUs (AMD EPYC).", "RPBE single points on r²SCAN's structures, in the DFT code (22 atoms): 26 s on 16 vCPUs (AMD EPYC).", "LDA search for the perfect crystal's volume, in the DFT code (2 atoms): 4 s on 8 vCPUs (AMD EPYC).", "LDA single points on r²SCAN's structures, in the DFT code (22 atoms): 26 s on 16 vCPUs (AMD EPYC)."]}